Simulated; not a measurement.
{"material": "amorphous Si₈₇Al₁₃ oxynitride with 29% N", "family": "silicate, aluminate and oxynitride glasses", "design": {"Al": 13, "Mg": 0, "Sr": 0, "La": 0, "Y": 0, "Sc": 0, "Ta": 0, "Ti": 0, "nitrogen": 29}, "nominal_atomic_percent": {"Si": 32.34, "Al": 4.83, "O": 44.61, "N": 18.22}, "method": "One small cell of this glass, which a learned potential quenched from the melt. r²SCAN in the DFT code relaxed the atoms without spin, in a cell whose volume the potential had set, and HSE06 was run on the result. A gap lies between a cell's highest filled and lowest empty levels at Γ, so tail and defect states count. The formation energy is from the elements' crystals and O₂ and N₂ molecules, with no correction. The quench is many orders of magnitude faster than any real melt's, and the glass has no hydrogen or pores, so a deposited film may be denser or lighter. This composition may crystallise, unmix or lose nitrogen when it is really melted.", "check_against_measurements": "None of these values has been checked against measurements.", "atoms_in_the_cell": {"Al": 4, "N": 14, "O": 35, "Si": 25}, "shows_crystalline_order": false, "formation_energy_ev_per_atom": -2.294, "r2scan_gap_ev": 4.378, "hse06_gap_ev": 5.337, "relaxation": {"converged": true, "steps": 4, "energy_change_ev": -0.078, "largest_force_left_ev_per_angstrom": 0.054}, "structure_from_the_learned_potential": {"cubic_cell_side_angstrom": 10.021, "positions_angstrom": {"Al": [[7.666, 7.446, 6.438], [2.742, 2.487, 3.782], [8.482, 1.015, 3.466], [7.658, 3.615, 3.677]], "N": [[5.831, 9.192, 8.682], [2.263, 1.884, 2.104], [7.722, 2.574, 9.821], [1.417, 8.742, 8.813], [8.418, 8.081, 8.021], [1.079, 9.061, 6.036], [0.247, 1.416, 0.666], [7.821, 6.679, 2.606], [0.154, 0.273, 3.37], [6.388, 6.885, 0.586], [8.677, 0.697, 8.194], [2.137, 4.217, 4.163], [9.1, 7.177, 5.239], [4.335, 5.187, 5.863]], "O": [[3.637, 9.193, 7.067], [6.301, 8.571, 6.1], [2.289, 3.899, 6.924], [6.84, 6.003, 6.806], [8.036, 9.801, 0.27], [1.837, 9.209, 1.477], [0.956, 4.136, 1.661], [5.362, 8.191, 2.736], [3.431, 0.253, 9.61], [5.076, 5.715, 3.14], [5.484, 0.347, 1.174], [5.433, 1.765, 8.856], [6.626, 3.86, 2.18], [3.809, 7.864, 0.206], [8.485, 4.897, 0.681], [7.443, 2.647, 7.077], [5.362, 0.976, 6.23], [4.957, 0.552, 3.702], [2.119, 1.294, 4.901], [0.445, 6.702, 7.565], [8.609, 2.56, 2.428], [1.857, 6.385, 5.597], [4.598, 2.974, 4.326], [9.431, 7.19, 0.192], [5.72, 4.173, 8.237], [4.762, 6.576, 8.247], [1.965, 1.207, 7.565], [9.255, 4.618, 3.873], [1.909, 3.146, 9.421], [0.537, 6.368, 3.033], [6.717, 4.539, 4.765], [7.383, 9.842, 2.947], [9.401, 1.249, 5.562], [7.132, 1.984, 4.409], [10.018, 2.905, 7.544]], "Si": [[7.833, 3.492, 1.199], [2.607, 4.938, 5.693], [9.061, 6.389, 3.754], [5.17, 4.707, 4.449], [5.224, 9.464, 6.864], [8.12, 6.471, 0.879], [2.573, 8.947, 0.061], [6.603, 2.846, 8.484], [8.885, 1.88, 7.017], [1.592, 2.769, 7.859], [1.392, 2.741, 0.897], [6.084, 6.792, 2.374], [7.704, 9.382, 8.719], [1.113, 0.567, 1.996], [9.952, 7.711, 8.728], [0.867, 4.759, 3.165], [5.421, 5.45, 7.242], [0.771, 0.394, 4.952], [5.837, 9.724, 2.619], [8.804, 1.2, 9.857], [0.611, 7.343, 6.047], [5.225, 7.506, 9.476], [2.049, 9.593, 7.381], [5.017, 0.471, 9.681], [5.561, 1.622, 4.746]]}}, "structure_relaxed_by_dft": {"cubic_cell_side_angstrom": 10.021, "positions_angstrom": {"Al": [[7.667, 7.441, 6.448], [2.748, 2.482, 3.777], [8.493, 1.018, 3.436], [7.656, 3.633, 3.669]], "N": [[5.827, 9.202, 8.676], [2.248, 1.875, 2.11], [7.711, 2.568, 9.835], [1.414, 8.761, 8.827], [8.399, 8.061, 8.048], [1.069, 9.065, 6.05], [0.242, 1.41, 0.667], [7.817, 6.68, 2.61], [0.161, 0.256, 3.37], [6.389, 6.869, 0.587], [8.638, 0.694, 8.187], [2.125, 4.206, 4.16], [9.104, 7.176, 5.242], [4.333, 5.166, 5.869]], "O": [[3.636, 9.193, 7.058], [6.296, 8.566, 6.107], [2.266, 3.892, 6.921], [6.845, 5.994, 6.81], [8.046, 9.79, 0.271], [1.842, 9.197, 1.474], [0.926, 4.127, 1.669], [5.371, 8.188, 2.734], [3.43, 0.278, 9.63], [5.064, 5.73, 3.162], [5.512, 0.347, 1.163], [5.436, 1.769, 8.842], [6.63, 3.899, 2.186], [3.826, 7.88, 0.195], [8.473, 4.895, 0.656], [7.457, 2.666, 7.073], [5.354, 0.97, 6.201], [4.97, 0.555, 3.675], [2.11, 1.309, 4.906], [0.462, 6.715, 7.575], [8.611, 2.576, 2.429], [1.847, 6.374, 5.596], [4.604, 2.972, 4.31], [9.445, 7.19, 0.206], [5.739, 4.183, 8.262], [4.769, 6.574, 8.239], [1.959, 1.203, 7.574], [9.249, 4.632, 3.855], [1.916, 3.143, 9.432], [0.546, 6.383, 3.04], [6.711, 4.536, 4.771], [7.397, 9.823, 2.955], [9.398, 1.259, 5.555], [7.131, 1.994, 4.376], [10.014, 2.883, 7.58]], "Si": [[7.82, 3.503, 1.204], [2.592, 4.927, 5.689], [9.067, 6.395, 3.753], [5.177, 4.707, 4.449], [5.225, 9.468, 6.864], [8.128, 6.467, 0.885], [2.58, 8.96, 0.062], [6.616, 2.847, 8.479], [8.888, 1.868, 7.015], [1.59, 2.769, 7.874], [1.384, 2.74, 0.906], [6.076, 6.782, 2.369], [7.689, 9.381, 8.728], [1.11, 0.555, 1.988], [9.947, 7.709, 8.737], [0.863, 4.772, 3.159], [5.432, 5.445, 7.246], [0.774, 0.398, 4.951], [5.858, 9.716, 2.61], [8.796, 1.199, 9.847], [0.613, 7.341, 6.049], [5.23, 7.491, 9.474], [2.05, 9.596, 7.39], [5.028, 0.471, 9.676], [5.572, 1.62, 4.721]]}}, "run_times": ["a learned potential's quench at 7 K/ps in LAMMPS, 4 melts to a run, 4 runs (401 to 403 atoms): 3,925 to 4,078 s each on 4 vCPUs (AMD EPYC).", "a learned potential's quench of 6 small cells in LAMMPS (78 atoms): 218 s on 4 vCPUs (AMD EPYC).", "r²SCAN relaxation, 6 runs (78 to 81 atoms): 12 to 61 s each on 16 vCPUs (AMD EPYC, Intel Xeon).", "r²SCAN single point, 6 runs (78 to 81 atoms): 5 to 15 s each on 16 vCPUs (AMD EPYC, Intel Xeon).", "HSE06 single point, 6 runs (78 to 81 atoms): 11 to 30 s each on 16 vCPUs (AMD EPYC, Intel Xeon)."]}